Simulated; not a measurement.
{"formula": "Ca3TmSb3", "space_group": "Cc", "property": "Bader charges", "method": {"name": "r²SCAN+rVV10, with Bader's analysis of the density", "program": "our DFT code", "known_error": "In our tests on ten compounds of lanthanides with 4f in the core, our DFT code's charge on the lanthanide was 0.03 to 0.08 e higher than VASP's, and no other element's differed by more."}, "notes": ["A Bader charge is not an oxidation state: in a salt it's usually smaller, and in an alloy it also counts how the atoms share the space.", "Our own script averages the atoms' charges, and gives any maximum of the density on a bond between two like atoms of a non-metal or metalloid to those atoms.", "The values leave out spin–orbit coupling.", "The remaining notes are on the crystal's structure and ground state.", "Tm is calculated as trivalent, with its 4f electrons held in the core, so their moment and levels are left out. Its PAW file is pslibrary's, regenerated with an added f projector that was set by agreement with VASP.", "Tm's empty 4f level may really lie below the conduction band, and narrow the gap.", "Without spin–orbit coupling, a narrow gap in r²SCAN+rVV10 of a compound of Sb, Te, Hg or Tl can be too wide as well as too narrow.", "With spin–orbit coupling a gap in r²SCAN+rVV10 is usually too narrow, so it needn't be nearer the real one than the gap without.", "The ground state's values with spin–orbit coupling are our DFT code's without it, plus the changes that VASP finds in r²SCAN, since our DFT code can't add it with our PAW files that hold 4f electrons in the core."], "caution": "The crystal's structure or ground state is in some doubt; see the notes after the results.", "values": {"mean_charges_e": {"Ca": 1.38, "Tm": 1.62, "Sb": -1.92}, "mean_basin_volumes_Å3": {"Ca": 15.0, "Tm": 18.2, "Sb": 46.4}}, "structure": {"cell": {"a": 9.33, "b": 13.091, "c": 8.101, "beta": 125.05}, "sites": [["Ca", "4a", 0, 0.0004, 0], ["Ca", "4a", 0.0996, 0.248, 0.2117], ["Ca", "4a", 0.314, 0.1791, 0.8462], ["Tm", "4a", 0.068, 0.4259, 0.8513], ["Sb", "4a", 0.2396, 0.3821, 0.6021], ["Sb", "4a", 0.3205, 0.0596, 0.4835], ["Sb", "4a", 0.4261, 0.3098, 0.2217]], "relaxed_in": "r²SCAN+rVV10", "starting_structure": "a guess, made by putting other elements into another crystal's structure, and relaxing or resizing it with learned potentials"}, "ground_state": {"method": "r²SCAN+rVV10", "program": "our DFT code", "energy_above_hull_meV_per_atom": 0, "magnetic_order_without_4f_moments": "none"}, "notes_on_the_results": {"notes": ["The remaining notes are on the crystal's structure and ground state.", "The ground state's band edges weren't searched for again with spin–orbit coupling, so its gap with that may be too wide."]}, "run_times": {"this_property": ["Our DFT code, r²SCAN+rVV10 single point with Bader charges (14 atoms, 96 k-points): 29 s on 16 vCPUs (Intel Xeon)."]}}